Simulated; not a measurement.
{"what": "One Ar atom of 25 eV hits bare Si(100), with buckled dimers (p(2×2)), at 75° from the normal, as an ion from a plasma would", "aimed_at": "point 2 of an evenly scattered sequence, travelling at 36° from the x axis", "series": "Other records change one of the energy, the projectile, the angle, the aim and the surface.", "method": "Born–Oppenheimer dynamics on r²SCAN forces from plane-wave PAW DFT in VASP, at a cutoff of 400 eV, with the PAW files Si_GW, H_GW and Ar_GW, the Γ point, Gaussian smearing of 0.08 eV and no dipole correction. Our script moved the atoms by velocity Verlet, with a varying time step. The slab was relaxed in r²SCAN, to forces of 0.04 eV/Å, and starts at rest, with no thermal or zero-point motion. The Ar arrives as a neutral atom with 25 eV far from the surface, and stands for an ion that has been neutralised on its way in. The atoms at the slab's back are on weak springs, with friction and a mass of at least 16 daltons, so that they take up the shock as a deep solid would. Atoms over 6.1 Å to the side of the first contact have a weaker friction, which takes up what would have spread sideways, unless the projectile has touched them or they're off their sites. Spin-polarised states are tried as atoms come loose. They're also tried every 70 steps while a bond is broken. If a trial's state is lower, and the atom or group that gains the moment is loose, that gets the difference back as motion, having been pulled back by too high a state. Otherwise the difference is lost. Whatever comes clear of the slab is taken out of the cell, and its energy is corrected for the rest of its way by calculating it and the slab apart. The run ends 60 fs after the last atom had 1 eV or was on its way out, or at a limit of time or steps. It goes on for up to 510 fs after the hardest collision while a halogen, or a projectile heavier than He, is driven in and most of the energy is potential, since it may then rebound. If a bond has changed, an atom other than H is over 2 Å from its place, or the slab has gained or lost an atom, it's then relaxed with its back held, which is a sudden quench.", "surface": "The slab was cut from the bulk crystal, with 7 atomic layers and an H-capped back. The lowest 2 layers and their H are held. The p(2×2) buckling stands in for the real face's closely related c(4×2). For this impact it was repeated sideways, to 2 times the area and thickened by 2.7 Å of its crystal. The cell is Si₁₄₄H₃₂, over 236 Å², and 11.9 Å thick. Here only 64 atoms count as its back, and the rest are free.", "known_errors": "This is one trajectory, and no yield or mean. The first collision changes smoothly with the aim and the energy, but what leaves and what damage stays can change wholly with a shift of a few tenths of an Å, as a real surface's vibrations would bring. The surface is undamaged, where one under a plasma is soon disordered. The electrons stay in their ground state, so an ion's neutralisation energy and any heating of the electrons are left out. The usual cells' sizes and frictions were tested with the learned potential NEP89 and a ZBL repulsion, on 780 impacts of Ar at 25 to 75 eV on 13 surfaces, against cells of about 800 to 1,500 atoms, which for the amorphous ones were wider but no deeper. The projectile's fate was the same in 97%, and the energy that it kept differed by a mean 0.4% of the impact's. Where either cell lost an atom off its top, both lost as many in about 70%. The counts of broken bonds differed by 28% of their mean. This sort of impact hasn't been checked against measurements.", "depths": "Depths count down from the host's top, which is the highest atom of its own elements in the slab at rest, outside any loose molecule, and are negative above that. Bonds are judged by distance.", "first_atoms_near_the_line_of_flight_in_r²SCAN": [{"atom": "Si", "depth_Å": 0.01, "off_the_line_by_Å": 0.9, "bonded_to": "3 Si", "its_shortest_bond_Å": 2.32}, {"atom": "Si", "depth_Å": 0.71, "off_the_line_by_Å": 1.96, "bonded_to": "3 Si", "its_shortest_bond_Å": 2.32}, {"atom": "Si", "depth_Å": 0.71, "off_the_line_by_Å": 0.95, "bonded_to": "3 Si", "its_shortest_bond_Å": 2.32}, {"atom": "Si", "depth_Å": 0.0, "off_the_line_by_Å": 1.37, "bonded_to": "3 Si", "its_shortest_bond_Å": 2.32}], "outcome_in_r²SCAN": "The Ar is reflected, and keeps 19.92 eV (79.7% of its energy). Nothing else leaves within 218 fs. Once relaxed, the slab's remaining atoms are within 1 Å of their places, and no bond between them is broken or new.", "the_trajectory_in_r²SCAN": {"fs": 218, "steps": 146, "the_projectile's_greatest_depth_Å": -1.54, "its_closest_approaches_Å": {"Si": 1.85}, "what_came_clear": [{"what": "Ar", "through": "the top", "clear_after_fs": 157, "kinetic_energy_far_away_eV": 19.92, "degrees_from_the_normal": 72, "turned_by_degrees": 33, "cost_of_the_rest_of_its_way_when_taken_out_eV": 0.02}], "greatest_kinetic_energy_of_one_of_the_slab's_atoms_eV": {"Si": {"in_the_trajectory": 2.56, "from_a_head-on_collision_of_two_free_atoms": 24.24}}, "where_the_energy_is_at_the_end_eV": {"the_motion_of_all_that_left": 19.92, "the_motion_of_all_that_stayed": 1.75, "potential_energy": 2.6, "taken_up_by_friction": 0.72, "lost_by_the_total's_error": 0.0}, "some_steps": {"columns": ["fs", "the projectile's depth, Å", "its kinetic energy, eV", "its nearest atom, Å", "the slab's kinetic energy, eV", "the potential energy, eV"], "rows": [[1.2, -3.21, 25.0, "Si 3.81", 0.0, 0.0], [7.1, -3.04, 24.94, "Si 3.38", 0.0, 0.07], [13.0, -2.87, 24.75, "Si 3.02", 0.0, 0.25], [19.0, -2.71, 24.48, "Si 2.80", 0.02, 0.5], [25.0, -2.56, 24.36, "Si 2.73", 0.06, 0.58], [31.0, -2.42, 24.48, "Si 2.84", 0.11, 0.41], [36.9, -2.29, 24.66, "Si 3.11", 0.12, 0.22], [42.9, -2.17, 24.73, "Si 3.22", 0.12, 0.15], [66.8, -1.72, 24.24, "Si 2.75", 0.14, 0.61], [86.7, -1.55, 19.28, "Si 1.85", 1.17, 4.54], [92.1, -1.61, 18.89, "Si 1.98", 2.49, 3.59], [125.5, -2.41, 19.68, "Si 3.01", 3.23, 1.85], [152.1, -3.18, 19.94, "Si 3.85", 1.41, 3.29], [194.3, null, null, null, 2.03, 2.46]]}}, "the_hardest_collision": {"about": "The step with the greatest force on the projectile, before anything had left. Its potential energy counts from the slab at rest and the projectile far away, and is a single point in each method on r²SCAN's structures. ", "fs": 86.7, "depth_Å": -1.55, "nearest_atom": "Si", "distance_Å": 1.85, "r²SCAN_force_eV_per_Å": 9.9, "the_projectile's_kinetic_energy_eV": 19.28, "potential_energy_eV": {"r²SCAN": 4.55, "r²SCAN+rVV10": 4.4, "PBEsol": 3.98, "RPBE": 4.91}, "the_methods'_spread": "0.93 eV, which is 4% of the impact's energy"}, "afterwards": {"about": "The slab was relaxed in r²SCAN to forces of 0.04 eV/Å, which can leave a few tenths of an eV of strain. The lasting energy is that of this slab, and of each atom or group that was taken out, relaxed and at rest, over the untouched slab's and the free projectile's. The other methods' are single points on r²SCAN's structures. One k-point couples the damage to its periodic images, so each method's value includes +0.25 eV, by which a shifted 2×2 mesh changes r²SCAN's on the same structures.", "lasting_energy_eV (negative is downhill)": {"r²SCAN": 0.26, "r²SCAN+rVV10": 0.24, "PBEsol": 0.11, "RPBE": 0.41}, "methods_on_its_sign": "too near zero to tell"}, "starting_structure": {"about": "36 atoms at and beneath the first contact, relaxed in r²SCAN. All places are in Cartesian Å, with x and y from the aim, and z from the host's top. The line of flight crosses x = y = 0 at z = 1.99.", "cell": [[10.872, 10.872, 0.0], [-10.872, 10.872, 0.0], [0.0, 0.0, 25.9]], "r²SCAN_gap_on_these_k-points_eV": 0.43, "atoms": ["Si 2.77 -1.06 0.00", "Si -2.66 -6.50 0.00", "Si -2.66 4.38 0.00", "Si -8.10 -1.06 0.00", "Si -1.76 -1.96 -0.01", "Si -0.20 -3.52 -0.70", "Si -4.22 -4.94 -0.71", "Si -5.63 1.91 -0.71", "Si 1.21 0.50 -0.71", "Si -1.00 -5.59 -1.43", "Si -6.43 -0.15 -1.43", "Si 4.44 -0.15 -1.43", "Si -1.00 5.29 -1.43", "Si 1.86 -2.72 -1.43", "Si -3.57 2.72 -1.44", "Si -0.84 -0.31 -1.45", "Si -3.41 -2.88 -1.45", "Si 2.03 2.56 -1.45", "Si -6.28 -5.75 -1.45", "Si 0.51 3.92 -2.67", "Si 3.23 -4.23 -2.67", "Si 0.51 -6.95 -2.67", "Si -2.21 1.21 -2.68", "Si -4.92 -1.51 -2.67", "Si 0.52 -1.52 -2.98", "Si -2.20 -4.24 -2.98", "Si 3.24 1.20 -2.98", "Si -3.59 -0.13 -4.08", "Si -0.82 2.54 -4.08", "Si -6.26 -2.90 -4.08", "Si -0.86 -2.85 -4.31", "Si 1.90 -0.18 -4.31", "Si -3.54 -5.61 -4.31", "Si -2.26 -1.46 -5.55", "Si 0.50 1.22 -5.55", "Si 0.53 -4.25 -5.55"]}, "run_times": ["r²SCAN relaxation in VASP (176 atoms): 1,310 s on 32 vCPUs (Intel Xeon).", "single points of a free atom or molecule in VASP, in several spin states (r²SCAN) (1 atoms): 32 s on 16 vCPUs (AMD EPYC).", "a leg of a r²SCAN trajectory in VASP, 2 runs (177 atoms): 6,888 to 7,285 s each on 32 vCPUs (Intel Xeon).", "r²SCAN relaxation in VASP, after an impact (176 atoms): 965 s on 32 vCPUs (AMD EPYC).", "single points in VASP (r²SCAN, r²SCAN+rVV10, PBEsol, RPBE), 3 runs (176 to 177 atoms): 286 to 510 s each on 32 vCPUs (AMD EPYC).", "single points of a free atom or molecule in VASP, in several spin states (r²SCAN, r²SCAN+rVV10, PBEsol, RPBE) (1 atoms): 54 s on 16 vCPUs (AMD EPYC).", "single point in VASP (r²SCAN), 2 runs (176 atoms): 456 to 540 s each on 32 vCPUs (AMD EPYC, Intel Xeon).", "r²SCAN single point in VASP, with Bader's charges by critic2 (176 atoms): 283 s on 32 vCPUs (AMD EPYC)."]}